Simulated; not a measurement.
{"reaction": "HfF4 + SiH2Cl2 → HfHF3 + SiHCl2F", "what": "Exchange of ligands in the gas: F on Hf changes places with H on the Si of SiH2Cl2.", "about": "One reaction of two uncharged molecules in the gas. The first is a precursor for atomic layer or chemical vapour deposition, a fragment of one or the product of its earlier exchanges, and the other a co-reactant, etchant, by-product or radical that it may meet. Such reactions run where doses overlap, and are only analogues of those on a surface. The reaction was listed by rule, so the same pair may react faster in another way, and its molecules may never have been made. Each is taken as a monomer, though some, such as BH3 and many of Al's, dimerise. Formulas show which atoms are joined, and no multiple bonds.", "method": {"program": "PySCF 2.15.1, in Gaussian basis sets with density fitting. Elements beyond Kr have scalar-relativistic core potentials, and lighter ones no relativity.", "search": "The learned potential OrbMol-v2 searched each molecule's shapes, conformers and spins. It sought the path from random guesses with the bonds half made, and by drawing the free molecules together, and followed each saddle down on both sides. Isomers of one complex are taken to interconvert freely.", "structures": "The lowest few forms of each molecule and the lowest path's saddles were relaxed in ωB97X-D3(BJ), in def2-TZVP with def2-SVP on C and H. So were that path's intermediates, and the reactants' complex and the deepest one where the potential binds them by over 34 kJ/mol, in one whole spin. That functional also gave the harmonic vibrations (by finite differences), the dipoles, the Mayer bond orders and the Hirshfeld charges, whose free atoms are spherical, spin-restricted Hartree–Fock ones.", "energies": "Single points on those structures in def2-TZVPD, with no counterpoise correction. ωB97M-V is the main method, and each molecule has the spin that is lowest in it. Open shells are unrestricted, and so is a singlet saddle, pair's complex or molecule with a partly filled d shell, where ωB97X-D3(BJ) finds that lower. Those states were tested for stability only in that functional, from which the others start. The d⁰ molecules of Cr, Ru and Os were tested too, unless a doubt says otherwise, but are taken as open shells only where all four functionals prefer that by 8 kJ/mol or more, since exact exchange favours it. Other singlet molecules are restricted and untested. r²SCAN has no exact exchange, and usually puts barriers too low. Spin–orbit coupling is left out, but for the levels of free O, OH and halogen atoms, which are from separate first-order PBE0 runs in our DFT code.", "CCSD(T)": "On restricted Hartree–Fock orbitals with a frozen core, in def2-TZVPP, plus MP2's change on going to def2-QZVPP. It isn't extrapolated to a complete basis. Transition metals' outer s and p shells, and the d shells of Ga to Br and In to I, are correlated in these valence bases with no counterpoise correction, which overbinds their saddles and complexes (by up to 26 kJ/mol, or 39%, in a few tests in MP2).", "thermal_terms": "Ideal gases at 1 bar, of rigid rotors with unscaled harmonic vibrations, each in one conformer. The entropy of modes under about 100 cm⁻¹ is damped by Grimme's formula. All the methods share these terms.", "rates": "Transition-state theory from the free reactants over each saddle, with Eckart's tunnelling. That is in series with their meeting, as hard spheres 5 Å across, and with the products' parting, by detailed balance with such a meeting (or for a single product, with its falling apart at kT/h). They're forward rates, in the limit of high pressure, with any complex in a steady state. An error of 10 kJ/mol changes one eightfold at 300 °C. The shared entropies' error can be tenfold too, and isn't in the spread."}, "known_errors": ["Against measurements on small molecules, ωB97M-V missed three of our five marks. Its reaction enthalpies are off by 7 kJ/mol on average (8%) in 27 cases with no transition metal, which passed, and by 20 (24%) in 14 with one, which missed. Its 16 rates of abstraction are off threefold on average, which passed. Its 12 other rates are off twentyfold, and their changes between like cases by 106%, which missed. The worst are its only two of transition metals: Ti(NMe2)4 with NH3 is ten million times too slow, for no known reason, and Fe(CO)4 with H2, which changes spin, 20,000 times too fast. Its 20 activation energies are off by 7 kJ/mol (42%), which missed. In that order CCSD(T), which lacks that Ti case, is off by 6%, 16%, elevenfold, eightfold and 21%. Four more cases have no calculated rate. Nearly all the rates are of silanes and germanes, and none is of Mo, W, Ru, Rh or Ir, nor of an exchange between centres, a silylation, an addition to an oxo or a transfer of O.", "In 47 random cases with a rate, most of them small, a separate search from other random starts gave one over ten times higher in 1 (2%), by 300,000 times, and over ten times lower in 2.", "DFT refines only the potential's lowest saddle for a stage, unless that fails. "], "molecules": {"HfF4": {"spin": "singlet", "reacting_bonds": ["Hf–F 1.90 Å, order 0.98"], "charges_e": ["Hf +1.07"], "dipole_D": 0.01, "symmetry_number": 12}, "SiH2Cl2": {"spin": "singlet", "reacting_bonds": ["Si–H 1.47 Å, order 0.94"], "charges_e": ["Si +0.35"], "dipole_D": 1.23, "symmetry_number": 2}, "HfHF3": {"spin": "singlet", "reacting_bonds": ["Hf–H 1.85 Å, order 0.97"], "charges_e": ["Hf +0.96"], "dipole_D": 0.04, "symmetry_number": 3}, "SiHCl2F": {"spin": "singlet", "reacting_bonds": ["Si–F 1.59 Å, order 1.15"], "charges_e": ["Si +0.43"], "dipole_D": 1.05, "symmetry_number": 1}}, "reaction_enthalpy_at_298_K_kJ_mol": {"ωB97M-V": 67.0, "PW6B95-D3(BJ)": 71.2, "PBE0-D3(BJ)": 73.5, "r²SCAN-D4": 74.2, "CCSD(T)": 70.6, "range": "7.2 kJ/mol, 10% of their mean size", "signs": "agree"}, "of_which_zero_point_kJ_mol": -2.6, "reaction_entropy_at_298_K_J_mol_K": 15.0, "ωB97M-V_reaction_free_energy_at_1_bar_kJ_mol": {"100 °C": 61.3, "200 °C": 59.7, "300 °C": 58.1, "400 °C": 56.5}, "paths": [{"whole_spin": "singlet", "tries": 192, "path": "The lowest found. A lower one may exist.", "stages": [{"saddle_between": "the reactants' complex and an intermediate with both the old and the new bonds, by descents in DFT", "imaginary_mode_cm-1": "92i", "enthalpy_over_the_free_reactants_at_298_K_kJ_mol": {"ωB97M-V": 61.8, "PW6B95-D3(BJ)": 57.6, "PBE0-D3(BJ)": 65.6, "r²SCAN-D4": 59.7, "CCSD(T)": 63.7, "range": "8.0 kJ/mol, 13% of their mean size", "signs": "agree"}, "of_which_zero_point_kJ_mol": 4.8, "entropy_at_298_K_J_mol_K": -168.1, "parting": ["Hf–F 2.21 Å, order 0.34", "Si–H 1.61 Å, order 0.62"], "forming": ["Hf–H 2.08 Å, order 0.31", "Si–F 1.76 Å, order 0.74"], "other_bonds_between_the_two": ["Hf–Si 2.89 Å, order 0.18", "Hf–Cl 2.73 Å, order 0.32"], "charge_on_the_first_reactants_atoms_e": -0.09, "structure_Å": "Hf 0.00 0.00 0.00; F 0.71 -0.12 1.76; F -1.58 0.75 -1.35; F 1.44 0.51 -1.13; F -0.40 -1.80 -0.43; Cl -3.24 2.87 -1.51; Si -2.34 1.70 -0.07; H -3.35 1.92 0.98; H -1.90 0.38 0.74; Cl -0.53 2.64 0.46"}, {"saddle_between": "an intermediate with both the old and the new bonds and the products' complex, by descents in DFT", "imaginary_mode_cm-1": "57i", "enthalpy_over_the_free_reactants_at_298_K_kJ_mol": {"ωB97M-V": 55.9, "PW6B95-D3(BJ)": 56.7, "PBE0-D3(BJ)": 64.7, "r²SCAN-D4": 61.3, "CCSD(T)": 61.4, "range": "8.8 kJ/mol, 15% of their mean size", "signs": "agree"}, "of_which_zero_point_kJ_mol": 1.6, "entropy_at_298_K_J_mol_K": -162.0, "parting": ["Hf–F 2.41 Å, order 0.17", "Si–H 2.35 Å, order 0.11"], "forming": ["Hf–H 1.88 Å, order 0.84", "Si–F 1.63 Å, order 0.95"], "charge_on_the_first_reactants_atoms_e": -0.11, "structure_Å": "Hf 0.00 0.00 0.00; F -1.58 -0.97 -0.50; F 0.32 1.17 -1.46; F 1.50 -1.16 0.11; F -0.76 -0.82 2.13; Cl -2.58 1.35 1.39; Si -1.47 0.46 2.85; H 0.20 1.25 1.40; H -0.56 1.31 3.59; Cl -2.76 -0.39 4.15"}], "lowest_complexes_found": [{"what": "an intermediate with both the old and the new bonds", "enthalpy_over_the_free_reactants_at_298_K_kJ_mol": {"ωB97M-V": 61.4, "PW6B95-D3(BJ)": 57.2, "PBE0-D3(BJ)": 64.3, "r²SCAN-D4": 59.0, "range": "7.1 kJ/mol, 12% of their mean size", "signs": "agree"}, "entropy_at_298_K_J_mol_K": -154.9, "parting": ["Hf–F 2.32 Å, order 0.24", "Si–H 1.69 Å, order 0.51"], "forming": ["Hf–H 1.99 Å, order 0.42", "Si–F 1.68 Å, order 0.87"], "other_bonds_between_the_two": ["Hf–Si 2.90 Å, order 0.19", "Hf–Cl 2.74 Å, order 0.32"], "charge_on_the_first_reactants_atoms_e": -0.08}, {"what": "the products' complex", "enthalpy_over_the_free_reactants_at_298_K_kJ_mol": {"ωB97M-V": 40.2, "PW6B95-D3(BJ)": 45.0, "PBE0-D3(BJ)": 51.0, "r²SCAN-D4": 47.4, "range": "10.8 kJ/mol, 24% of their mean size", "signs": "agree"}, "entropy_at_298_K_J_mol_K": -140.4, "parting": ["Hf–F 2.42 Å, order 0.15", "Si–H 2.84 Å, order 0.03"], "forming": ["Hf–H 1.86 Å, order 0.94", "Si–F 1.63 Å, order 0.94"], "charge_on_the_first_reactants_atoms_e": -0.09}]}], "rates": {"°C": [100, 200, 300, 400], "log10_rate_constant_cm3_per_molecule_and_s": {"ωB97M-V": [-24.0, -22.0, -20.7, -19.8], "PW6B95-D3(BJ)": [-23.5, -21.7, -20.5, -19.6], "PBE0-D3(BJ)": [-24.6, -22.5, -21.2, -20.2], "r²SCAN-D4": [-23.9, -22.0, -20.7, -19.8], "CCSD(T)": [-24.3, -22.3, -21.0, -20.0], "range": [1.1, 0.8, 0.7, 0.6]}, "ωB97M-V_log10_chance_per_collision": [-14.4, -12.5, -11.3, -10.4], "ωB97M-V_limited_at_300_°C_by": "a saddle", "ωB97M-V_tunnelling_factor_at_the_highest_saddle": [1.0, 1.0, 1.0, 1.0]}, "run_times": ["search over shapes, conformers and spins, with the learned potential OrbMol-v2, 4 runs (5 atoms): 12 to 17 s each on 4 vCPUs (AMD EPYC, Intel Xeon).", "ωB97X-D3(BJ) relaxations and vibrations, and single points in four functionals, in PySCF (5 atoms): 80 s on 8 vCPUs (AMD EPYC).", "ωB97X-D3(BJ) relaxations and vibrations, and single points in four functionals, in PySCF, 3 runs (5 atoms): 66 to 121 s each on 4 vCPUs (AMD EPYC, Intel Xeon).", "search for a reaction's path, with the learned potential OrbMol-v2, 2 runs (10 atoms): 270 to 333 s each on 16 vCPUs (AMD EPYC).", "ωB97X-D3(BJ) saddle search and vibrations, and single points in four functionals, in PySCF, 2 runs (10 atoms): 1,310 to 1,474 s each on 8 vCPUs (AMD EPYC).", "ωB97X-D3(BJ) relaxation of a complex, its vibrations, and single points in four functionals, in PySCF, 2 runs (10 atoms): 620 to 661 s each on 8 vCPUs (AMD EPYC).", "CCSD(T) in a triple-zeta basis, and MP2 in that and a quadruple-zeta one, in PySCF, 2 runs (10 atoms): 1,997 to 2,579 s each on 16 vCPUs (AMD EPYC).", "CCSD(T) in a triple-zeta basis, and MP2 in that and a quadruple-zeta one, in PySCF, 2 runs (5 atoms): 102 to 209 s each on 8 vCPUs (AMD EPYC).", "CCSD(T) in a triple-zeta basis, and MP2 in that and a quadruple-zeta one, in PySCF, 2 runs (5 atoms): 63 to 154 s each on 4 vCPUs (AMD EPYC)."]}